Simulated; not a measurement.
{"material": "C2/m AlNbO₄(110) on Fm-3m CsF(110)", "family": "junctions of semiconductors and insulators", "design": {"substrate": "CsF", "film": "AlNbO4", "fit": 1}, "method": "One abrupt interface between two stoichiometric slabs in vacuum, at 0 K, with the film strained to the substrate. Indices are on the axes of each space group's standard setting. Each crystal was relaxed beforehand in r²SCAN+rVV10 in VASP. The learned potential PET-MAD ranked its faces and endings, and with D3 chose the arrangement, and but for magnetic metals and some other magnets set the film's thinning and inner displacements and each slab's far face, which DFT holds as they are. r²SCAN+rVV10 in our DFT code (PAW, 480 eV, dipole correction) relaxed up to 6 Å on each side of the interface, and the same atoms of each slab alone, for up to three pairs of endings. The values are those of the pair with the highest work of separation less the cost of its two cuts, which is the potential's less what the bare slabs gain in DFT. Band edges are those of the unstrained bulk crystals in HSE06, plus any spin–orbit shift from r²SCAN in VASP, lined up by the atoms' potentials in each slab's middle, and followed to the interface along any field there.", "check_against_measurements": {"summary": "The valence offsets were compared with published measurements on 103 pairs, whatever face was measured, and the conduction offsets on 40, many of them derived from measured gaps. They were 0.91 and 0.93 eV off (root mean square). Half of the valence offsets were within 0.38 eV, but 19 missed by over 1 eV, and the worst by 3.9 eV. Sorted afterwards, those with a face that is said to be made neutral by a partly filled plane, or with a warning of a field, did no better than predicting no change, and those with a gap of over 6 eV were about 1.2 eV off. The work and the dipole are unchecked. About a fifth of the library was added after this comparison: most of its magnets, ordered alloys and semimetals, every crystal of over 24 atoms, and those with Pr, Nd or a noble gas.", "properties": {"valence offset": {"bar": "missed, with a mean error in a change of 0.92 eV, against a bar of 0.35 and 1.76 for predicting no change", "least_change_taken_as_resolved": "0.95 eV"}, "conduction offset": {"bar": "missed, with a mean error in a change of 0.70 eV, against a bar of 0.35 and 1.42 for predicting no change", "least_change_taken_as_resolved": "0.95 eV"}}}, "known_limit": "Our DFT code often warns that a k-mesh, which is shifted off Γ, lacks the crystal's symmetry. For 107 bulk crystals with that warning, the HSE06 gaps were within 0.1 eV of VASP's. Its effect on the slabs is untested.", "warnings": ["Nothing tests how far the two crystals would react in time, or whether this interface could be grown. Other faces, endings or oxygen contents can give very different values."], "caution": "Some of these results are doubtful; see the notes after them.", "substrate": {"formula": "CsF", "space_group": "Fm-3m", "lattice_lengths_A": [5.951, 5.951, 5.951], "face": "(110)", "cells_in_the_ending": 1, "outer_planes_before_relaxing": "CsF, CsF at 2.1 Å", "on_the_relaxed_bare_face": "each element's outermost atom lies at a depth of 0.0 Å for Cs and 0.2 Å for F", "hse06_gap_eV": 7.35, "r2scan_rvv10_gap_without_spin_orbit_coupling_eV": 6.09, "spin_orbit_coupling_included": true, "bare_ionisation_energy_eV": 6.72, "bare_electron_affinity_eV": -0.62}, "film": {"formula": "AlNbO4", "space_group": "C2/m", "lattice_lengths_A": [12.107, 3.755, 6.469], "face": "(110)", "cells_in_the_ending": 1, "outer_planes_before_relaxing": "O, AlO at 0.4 Å, NbO₂ at 0.9 Å, NbO₂ at 1.6 Å", "on_the_relaxed_bare_face": "each element's outermost atom lies at a depth of 0.0 Å for O, 0.6 Å for Al and 0.9 Å for Nb", "note": "The lattice lengths are the unstrained crystal's, and the bare levels the strained film's.", "hse06_gap_eV": 5.12, "r2scan_rvv10_gap_without_spin_orbit_coupling_eV": 4.04, "spin_orbit_coupling_included": true, "bare_ionisation_energy_eV": 8.48, "bare_electron_affinity_eV": 3.37}, "fit": "2 cells of AlNbO₄(110) on 3 of CsF(110), with [1-12] along [1-1-2], in 75.1 Å² and 198 atoms; the film is strained by +0.4% and −4.6% in the plane and +1.4% along its normal", "values": {"valence_offset_eV": 1.88, "conduction_offset_eV": -0.35, "work_of_separation_J_per_m2": 1.19, "shortest_distance_across_A": 1.86, "interface_dipole_eV": 3.64, "alignment": "straddling (type I), with the lower conduction edge in AlNbO₄ and the higher valence edge in AlNbO₄"}, "standard_errors": {}, "definitions": {"valence_offset_eV": "The film's valence edge less the substrate's.", "conduction_offset_eV": "The film's conduction edge less the substrate's.", "work_of_separation_J_per_m2": "The energy to part the interface into two relaxed slabs, with the film still strained.", "shortest_distance_across_A": "The shortest distance between an atom of the substrate and one of the film.", "interface_dipole_eV": "How far joining raises the film's levels against the substrate's, from where a common vacuum level puts them."}, "search": ["the learned potential PET-MAD, with D3's dispersion, relaxed 32 placings, and has a work of separation of 1.17 J/m² for this one", "CsF ends, before relaxing and in one cell of its face, in CsF, CsF at 2.1 Å", "AlNbO₄ ends, before relaxing and in one cell of its face, in O, AlO at 0.4 Å, NbO₂ at 0.9 Å, NbO₂ at 1.6 Å"], "other_endings": [], "bonding": "shortest distance across 1.86 Å (Al–F, the film's atom first); contacts within 1.17 times their covalent radii and 0.7 Å of both atoms' shortest: Al–F 1.3 per nm² at 1.86 Å, Nb–F 2.7 per nm² at 2.03–2.07 Å, O–Cs 13.3 per nm² at 2.65–3.36 Å, Nb–Cs 1.3 per nm² at 3.52 Å", "structure": {"cell_A": [[4.208, 5.951, 0.0], [-8.416, 5.951, 0.0], [0.0, 0.0, 53.76]], "symbols": "Cs F Cs F Cs F Cs F Cs F Cs F Cs F Cs F Cs F Cs F Cs F Cs F Cs F Cs F Cs F Cs F Cs F Cs F Cs F Cs F Cs F Cs F Cs F Cs F Cs F Cs F Cs F O O Al O Nb O O Nb O Al O O O O Al O Nb O O Nb O Al O O O O Al O Nb O O Nb O Al O O O O Al O Nb O O Nb O Al O O O O Al O Nb O O Nb O Al O O O O Al O Nb O O Nb O Al O O O O Al O Nb O O Nb O Al O O O O Al O Nb O O Nb O Al O O O O Al O Nb O O Nb O Al O O O O Al O Nb O O Nb O Al O O O O Al O Nb O O Nb O Al O O O O Al O Nb O O Nb O Al O O", "substrate_atoms": 54, "positions_from_the_learned_potential_A": [[-4.21, 5.95, 7.22], [-4.2, 2.97, 7.42], [-2.09, 8.93, 9.33], [-2.11, 5.96, 9.18], [-4.22, 5.95, 11.43], [-4.2, 8.93, 11.48], [-2.1, 8.93, 13.56], [-2.1, 5.95, 13.56], [-4.21, 5.95, 15.67], [-4.21, 8.93, 15.67], [-2.1, 8.93, 17.77], [-6.31, 5.95, 17.77], [-4.22, 5.94, 19.78], [-4.19, 8.91, 19.98], [-2.18, 8.92, 22.06], [-2.02, 5.89, 21.8], [-4.2, 5.93, 23.56], [-4.5, 8.77, 24.49], [-0.0, 0.0, 7.22], [-4.2, 8.92, 7.42], [-6.3, 8.93, 9.33], [-6.32, 5.96, 9.18], [4.19, 5.95, 11.43], [0.0, 2.97, 11.48], [2.1, 2.98, 13.56], [-6.31, 5.95, 13.56], [0.0, 0.0, 15.67], [0.0, 2.98, 15.67], [2.1, 2.98, 17.77], [2.1, 5.95, 17.77], [4.15, 5.96, 19.89], [-0.04, 2.98, 20.02], [2.13, 3.11, 22.15], [-6.42, 5.94, 21.83], [-7.88, 5.69, 24.54], [1.18, 3.82, 24.75], [-0.0, 5.95, 7.22], [0.01, 2.97, 7.42], [-2.09, 2.98, 9.33], [2.1, 5.96, 9.18], [-0.01, 5.95, 11.43], [-4.2, 2.97, 11.48], [-2.1, 2.98, 13.56], [2.1, 5.95, 13.56], [0.0, 5.95, 15.67], [0.0, 8.93, 15.67], [-2.1, 2.98, 17.77], [-2.1, 5.95, 17.77], [0.04, 5.97, 19.86], [-4.14, 3.0, 20.16], [-1.96, 2.89, 22.15], [2.04, 6.03, 22.0], [-0.24, 6.11, 24.26], [-1.03, 9.58, 24.73], [-2.63, 8.81, 46.54], [-0.09, 7.86, 46.18], [-1.88, 7.26, 45.96], [2.78, 6.47, 46.22], [1.07, 6.34, 45.62], [-0.97, 5.64, 45.87], [-5.16, 4.52, 45.04], [-0.91, 3.87, 45.07], [-2.68, 3.64, 44.79], [-0.08, 8.93, 44.54], [-1.8, 8.07, 44.31], [0.93, 7.14, 43.98], [-2.73, 9.99, 42.98], [-4.33, 3.07, 42.64], [-1.89, 8.33, 42.44], [-1.37, 1.64, 42.13], [1.09, 7.29, 42.01], [-1.03, 6.74, 41.93], [1.15, 5.53, 41.43], [-0.98, 4.98, 41.28], [-2.72, 4.66, 41.16], [-4.33, 3.97, 40.93], [-1.87, 9.21, 40.73], [0.71, 8.23, 40.39], [-0.66, 5.17, 39.35], [-4.4, 4.19, 39.01], [-1.93, 9.44, 38.81], [-1.45, 2.79, 38.58], [-3.19, 2.47, 38.45], [-1.1, 7.87, 38.31], [1.09, 6.68, 37.81], [-1.03, 6.12, 37.66], [3.54, 5.8, 37.54], [1.92, 5.11, 37.31], [-6.13, 4.4, 37.11], [-3.55, 3.42, 36.77], [-0.72, 6.31, 35.73], [1.85, 5.33, 35.39], [-6.2, 4.63, 35.19], [-1.5, 3.94, 34.96], [-3.24, 3.61, 34.84], [-1.16, 9.01, 34.69], [1.04, 7.82, 34.19], [-1.09, 7.26, 34.04], [-0.73, 0.99, 33.92], [1.87, 6.25, 33.69], [0.12, 5.54, 33.49], [-3.61, 4.57, 33.15], [-0.78, 7.45, 32.11], [1.8, 6.47, 31.78], [0.06, 5.77, 31.57], [-3.66, 11.03, 31.34], [-3.3, 4.75, 31.22], [-5.44, 4.2, 31.09], [-3.24, 2.99, 30.6], [-1.17, 8.41, 30.45], [-0.78, 2.12, 30.36], [1.82, 7.37, 30.11], [0.07, 6.67, 29.89], [2.64, 5.68, 29.53], [-0.87, 8.59, 28.52], [1.76, 7.59, 28.25], [-0.0, 6.8, 28.03], [-1.6, 6.11, 27.78], [2.9, 5.83, 27.53], [0.82, 5.22, 27.43], [-3.26, 4.1, 26.73], [-1.16, 9.39, 26.78], [-0.82, 3.22, 26.33], [-2.42, 2.46, 26.65], [0.05, 7.79, 26.39], [2.5, 6.83, 25.97], [-0.53, 2.86, 46.54], [-6.4, 7.86, 46.18], [0.23, 1.31, 45.96], [-3.53, 6.47, 46.22], [-5.25, 6.34, 45.62], [-7.28, 5.64, 45.87], [1.15, 4.52, 45.04], [-3.01, 9.82, 45.07], [-4.78, 9.59, 44.79], [2.02, 2.98, 44.54], [0.3, 2.12, 44.31], [-5.39, 7.14, 43.98], [-0.62, 4.04, 42.98], [1.98, 3.07, 42.64], [0.21, 2.38, 42.44], [-3.47, 7.59, 42.13], [-5.22, 7.29, 42.01], [-7.34, 6.74, 41.93], [-5.16, 5.53, 41.43], [-3.08, 10.93, 41.28], [-4.82, 10.61, 41.16], [1.98, 3.97, 40.93], [0.24, 3.26, 40.73], [-5.6, 8.23, 40.39], [-6.98, 5.17, 39.35], [1.91, 4.19, 39.01], [0.17, 3.49, 38.81], [-3.55, 8.74, 38.58], [-5.29, 8.42, 38.45], [1.0, 1.92, 38.31], [-5.22, 6.68, 37.81], [-7.34, 6.12, 37.66], [-2.77, 5.8, 37.54], [-4.39, 5.11, 37.31], [0.18, 4.4, 37.11], [-5.66, 9.38, 36.77], [-7.03, 6.31, 35.73], [-4.46, 5.33, 35.39], [0.11, 4.63, 35.19], [-3.61, 9.89, 34.96], [-5.35, 9.56, 34.84], [0.94, 3.06, 34.69], [-5.27, 7.82, 34.19], [-7.4, 7.26, 34.04], [-2.83, 6.94, 33.92], [-4.45, 6.25, 33.69], [-6.19, 5.54, 33.49], [2.7, 4.57, 33.15], [-7.09, 7.45, 32.11], [-4.51, 6.47, 31.78], [-6.26, 5.77, 31.57], [-1.56, 5.08, 31.34], [3.01, 4.75, 31.22], [0.88, 4.2, 31.07], [-5.34, 8.95, 30.55], [0.96, 2.45, 30.43], [-2.9, 8.07, 30.31], [-4.51, 7.36, 30.04], [-6.26, 6.67, 29.86], [-3.7, 5.68, 29.53], [1.16, 2.61, 28.46], [-4.59, 7.57, 28.14], [-6.32, 6.81, 27.95], [-7.95, 6.12, 27.67], [-3.36, 5.86, 27.53], [-5.46, 5.25, 27.37], [-5.4, 10.04, 26.76], [0.96, 3.43, 26.73], [-2.92, 9.2, 26.57], [-4.55, 8.4, 26.32], [-6.33, 7.75, 26.27], [-3.61, 6.83, 25.97]], "relaxed_positions_A": [[-4.21, 5.95, 7.22], [-4.2, 2.97, 7.42], [-2.09, 8.93, 9.33], [-2.11, 5.96, 9.18], [-4.22, 5.95, 11.43], [-4.2, 8.93, 11.48], [-2.1, 8.93, 13.56], [-2.1, 5.95, 13.56], [-4.21, 5.95, 15.67], [-4.21, 8.93, 15.67], [-2.1, 8.93, 17.77], [-6.31, 5.95, 17.77], [-4.23, 5.92, 19.78], [-4.21, 8.89, 19.93], [-2.19, 8.89, 22.04], [-2.07, 5.88, 21.84], [-4.32, 6.0, 23.51], [-4.46, 8.79, 24.45], [-0.0, 0.0, 7.22], [-4.2, 8.92, 7.42], [-6.3, 8.93, 9.33], [-6.32, 5.96, 9.18], [4.19, 5.95, 11.43], [0.0, 2.97, 11.48], [2.1, 2.98, 13.56], [-6.31, 5.95, 13.56], [0.0, 0.0, 15.67], [0.0, 2.98, 15.67], [2.1, 2.98, 17.77], [2.1, 5.95, 17.77], [4.14, 5.97, 19.86], [-0.09, 2.98, 20.01], [2.09, 3.14, 22.12], [-6.48, 5.93, 21.78], [-7.95, 5.68, 24.43], [1.24, 3.9, 24.72], [-0.0, 5.95, 7.22], [0.01, 2.97, 7.42], [-2.09, 2.98, 9.33], [2.1, 5.96, 9.18], [-0.01, 5.95, 11.43], [-4.2, 2.97, 11.48], [-2.1, 2.98, 13.56], [2.1, 5.95, 13.56], [0.0, 5.95, 15.67], [0.0, 8.93, 15.67], [-2.1, 2.98, 17.77], [-2.1, 5.95, 17.77], [0.02, 5.94, 19.9], [-4.18, 2.99, 20.1], [-2.08, 2.82, 22.21], [2.1, 6.01, 21.91], [-0.66, 5.92, 24.49], [-0.98, 9.59, 24.67], [-2.58, 8.82, 46.5], [-0.04, 7.87, 46.14], [-1.83, 7.27, 45.92], [2.83, 6.48, 46.18], [1.11, 6.35, 45.58], [-0.92, 5.65, 45.83], [-5.12, 4.53, 45.0], [-0.86, 3.88, 45.03], [-2.63, 3.65, 44.75], [-0.04, 8.94, 44.5], [-1.75, 8.08, 44.27], [0.97, 7.15, 43.94], [-2.68, 10.0, 42.94], [-4.29, 3.08, 42.6], [-1.84, 8.34, 42.39], [-1.32, 1.65, 42.09], [1.14, 7.3, 41.97], [-0.98, 6.75, 41.89], [1.2, 5.54, 41.39], [-0.93, 4.99, 41.24], [-2.67, 4.67, 41.12], [-4.28, 3.98, 40.89], [-1.82, 9.22, 40.69], [0.76, 8.24, 40.35], [-0.62, 5.18, 39.31], [-4.35, 4.2, 38.97], [-1.89, 9.45, 38.77], [-1.4, 2.8, 38.54], [-3.14, 2.48, 38.41], [-1.06, 7.88, 38.27], [1.14, 6.69, 37.77], [-0.98, 6.13, 37.62], [3.59, 5.81, 37.5], [1.97, 5.12, 37.27], [-6.08, 4.41, 37.07], [-3.51, 3.44, 36.73], [-0.67, 6.32, 35.69], [1.9, 5.34, 35.35], [-6.15, 4.64, 35.15], [-1.45, 3.95, 34.92], [-3.2, 3.62, 34.79], [-1.11, 9.02, 34.65], [1.08, 7.83, 34.15], [-1.04, 7.28, 34.0], [-0.68, 1.0, 33.88], [1.91, 6.26, 33.65], [0.17, 5.56, 33.45], [-3.56, 4.58, 33.11], [-0.73, 7.46, 32.07], [1.85, 6.48, 31.73], [0.1, 5.78, 31.53], [-3.62, 11.04, 31.3], [-3.25, 4.76, 31.17], [-5.39, 4.21, 31.04], [-3.19, 3.0, 30.55], [-1.11, 8.41, 30.4], [-0.73, 2.12, 30.32], [1.87, 7.38, 30.07], [0.11, 6.67, 29.84], [2.69, 5.7, 29.49], [-0.83, 8.58, 28.46], [1.81, 7.6, 28.21], [0.04, 6.82, 27.98], [-1.56, 6.14, 27.69], [2.94, 5.83, 27.5], [0.87, 5.22, 27.4], [-3.2, 4.11, 26.69], [-1.1, 9.4, 26.73], [-0.76, 3.23, 26.26], [-2.36, 2.47, 26.6], [0.11, 7.8, 26.32], [2.56, 6.84, 25.94], [-0.48, 2.87, 46.5], [-6.35, 7.87, 46.14], [0.28, 1.32, 45.92], [-3.48, 6.48, 46.18], [-5.2, 6.35, 45.58], [-7.23, 5.65, 45.83], [1.2, 4.53, 45.0], [-2.97, 9.83, 45.03], [-4.73, 9.6, 44.75], [2.07, 2.99, 44.5], [0.35, 2.13, 44.27], [-5.34, 7.15, 43.94], [-0.58, 4.05, 42.94], [2.02, 3.08, 42.6], [0.26, 2.39, 42.39], [-3.43, 7.6, 42.09], [-5.17, 7.3, 41.97], [-7.29, 6.75, 41.89], [-5.11, 5.54, 41.39], [-3.03, 10.94, 41.24], [-4.77, 10.62, 41.12], [2.03, 3.98, 40.89], [0.28, 3.27, 40.69], [-5.55, 8.24, 40.35], [-6.93, 5.18, 39.31], [1.96, 4.2, 38.97], [0.22, 3.5, 38.77], [-3.5, 8.75, 38.54], [-5.24, 8.43, 38.41], [1.05, 1.93, 38.27], [-5.17, 6.69, 37.77], [-7.3, 6.13, 37.62], [-2.73, 5.81, 37.5], [-4.34, 5.12, 37.27], [0.23, 4.41, 37.07], [-5.61, 9.39, 36.73], [-6.99, 6.32, 35.69], [-4.41, 5.34, 35.35], [0.16, 4.64, 35.15], [-3.56, 9.9, 34.92], [-5.3, 9.57, 34.79], [0.99, 3.07, 34.65], [-5.23, 7.83, 34.15], [-7.35, 7.28, 34.0], [-2.78, 6.95, 33.88], [-4.4, 6.26, 33.65], [-6.14, 5.56, 33.45], [2.75, 4.58, 33.11], [-7.04, 7.46, 32.07], [-4.47, 6.48, 31.73], [-6.21, 5.78, 31.53], [-1.51, 5.09, 31.3], [3.06, 4.76, 31.17], [0.93, 4.21, 31.02], [-5.29, 8.96, 30.5], [1.01, 2.46, 30.38], [-2.85, 8.06, 30.26], [-4.46, 7.37, 29.99], [-6.22, 6.67, 29.81], [-3.64, 5.69, 29.48], [1.2, 2.59, 28.41], [-4.55, 7.57, 28.09], [-6.28, 6.83, 27.89], [-7.9, 6.12, 27.62], [-3.33, 5.87, 27.48], [-5.41, 5.25, 27.32], [-5.36, 10.03, 26.73], [1.02, 3.43, 26.67], [-2.87, 9.19, 26.53], [-4.5, 8.41, 26.26], [-6.28, 7.75, 26.21], [-3.57, 6.83, 25.91]], "largest_force_eV_per_A": 0.064}, "notes_on_the_results": {"warnings": ["The joined cell has rearranged, moving an atom of F in CsF by 1.7 Å, and another search could end elsewhere.", "The crystals have begun to react or mix, and the values include that. These atoms have lost at least half of their shortest bonds to their own crystal, and are bonded to the other: 1 F of CsF (from Cs to Nb)."]}, "run_times": ["structure search with the learned potential PET-MAD and D3 (198 atoms): 790 s on 16 vCPUs (Intel Xeon).", "r²SCAN+rVV10 potentials and edges of a bulk crystal in our DFT code, 2 runs (2 to 12 atoms): 6 s each on 16 vCPUs (AMD EPYC).", "HSE06 band edges of a bulk crystal in our DFT code, 2 runs (2 to 12 atoms): 6 to 10 s each on 16 vCPUs (AMD EPYC).", "r²SCAN+rVV10 relaxation of a slab in our DFT code, 3 runs (54 to 198 atoms): 58 to 427 s each on 16 vCPUs (Intel Xeon).", "r²SCAN+rVV10 single point of a slab in our DFT code, 3 runs (54 to 198 atoms): 80 to 220 s each on 16 vCPUs (Intel Xeon)."]}